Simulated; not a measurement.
{"series": "Clusters of 2 atoms on hydroxylated α-Al₂O₃(0001), with 15.3 bridging OH per nm²", "what_changes": "the metal", "about": "These values are gathered from the members' own records, and the series may have further members that aren't given here. A pair of members is compared in the methods that have both. The methods disagree on it if two put it in opposite orders, each by more than any stated margin, and it's otherwise too close to tell if one is within that margin. Signs are counted likewise. A percentage is null where the mean size is within the margin. Agreement between methods doesn't show that they're right.", "quantities": [{"quantity": "binding per atom, against lone adatoms, in eV", "methods_and_checks": ["Slab DFT in our DFT code, on the lowest flat and heaped clusters that a search with learned potentials and DFT found. Each semilocal method relaxed those, and any hybrid's or VASP's values are single points. A positive binding is a gain. One that breaks or much stretches a bond of the slab counts as reacted, and is used only where no other was found, or where most clusters react. A cluster is heaped if an atom sits on top of others, or stands over 1.2 Å above one and clearly further from the slab, so an upright one counts. Any other is called flat, and can be tilted, puckered or even three-dimensional. Either may be a saddle. This method missed our own marks against measurements. In r²SCAN+rVV10, dimers' binding on metals had a median error of 47% (0.09 eV; always guessing the measured median gives 34%), too strong in 6 of 14, with the right sign in 10 of 11 changes over 0.1 eV. Lone atoms' binding, nearly all on metals, had a median error of 26% (0.53 eV; always guessing the measured median gives 15%), too strong in 21 of 26, with the right sign in 48 of 62 changes over 0.1 eV. Whether the flat cluster of six is the lower gave the observed wetting in 50 of 59 pairs, and wrongly said 'wets' in 9 and 'does not wet' in 0, while guessing that metals alone are wetted gets 50. No nitride, silica or passivated face was among these. The search can miss a form's lowest cluster, and the slab, its mesh or a sheet's cell can be too small. A search of twice the effort from another seed, on 25 random pairs whose surface mostly stays intact, ended over 0.1 eV lower for 8 of 129 structures and as much higher for 1 (by at most 1.2 eV, or 11% of that one's binding against free atoms). It found 6 forms that the first hadn't, and missed 3. With a denser mesh (and a metal one layer thicker) or a wider sheet, the binding per atom of 12 clusters of four against free atoms moved by at most 0.09 eV (2%). Heaped less flat moved by at most 0.11 eV (10% of its mean size), but for one case whose new search missed the lowest heap, by 2.0 eV."], "members": [{"member": "Ag", "r²SCAN+rVV10": 0.79, "PBEsol": 0.96, "rev-vdW-DF2": 0.86, "HSE06+D3(BJ)": 0.78}, {"member": "Al", "note": "In PBEsol its lone adatom is another, from a wider search. Its own record lists doubts.", "r²SCAN+rVV10": 0.3, "PBEsol": 0.25, "rev-vdW-DF2": 0.23, "HSE06+D3(BJ)": 0.21}, {"member": "Au", "r²SCAN+rVV10": 1.07, "PBEsol": 1.22, "rev-vdW-DF2": 1.11, "HSE06+D3(BJ)": 1.08}, {"member": "Bi", "note": "Its flat form's atoms differ in height by 1.0 Å, so that form isn't a level layer.", "r²SCAN+rVV10": 1.14, "PBEsol": 1.29, "rev-vdW-DF2": 1.24, "HSE06+D3(BJ)": 1.11}, {"member": "Cu", "note": "In PBEsol its lone adatom is another, from a wider search. Its own record lists doubts.", "r²SCAN+rVV10": 0.84, "PBEsol": 0.95, "rev-vdW-DF2": 0.93, "HSE06+D3(BJ)": 0.86}, {"member": "In", "r²SCAN+rVV10": 0.32, "PBEsol": 0.35, "rev-vdW-DF2": 0.3, "HSE06+D3(BJ)": 0.27}, {"member": "Ir", "note": "Its own record lists doubts.", "r²SCAN+rVV10": 1.64, "PBEsol": 1.82, "rev-vdW-DF2": 1.71, "HSE06+D3(BJ)": 1.39}, {"member": "Mg", "note": "Its flat form's atoms differ in height by 0.8 Å, so that form isn't a level layer. Its own record lists doubts.", "r²SCAN+rVV10": -0.03, "PBEsol": 0.03, "rev-vdW-DF2": -0.05, "HSE06+D3(BJ)": -0.02}, {"member": "Mo", "note": "Its flat form's atoms differ in height by 1.1 Å, so that form isn't a level layer. Its own record lists doubts.", "r²SCAN+rVV10": 1.44, "PBEsol": 2.49, "rev-vdW-DF2": 2.33, "HSE06+D3(BJ)": 1.26}, {"member": "Nb", "note": "A reacted structure lies 1.7 eV lower in r²SCAN+rVV10. Its own record lists doubts.", "r²SCAN+rVV10": 1.35, "PBEsol": 2.13, "rev-vdW-DF2": 1.98, "HSE06+D3(BJ)": 1.27}, {"member": "Ni", "note": "In PBEsol and rev-vdW-DF2 a structure is from another search. Its own record lists doubts.", "r²SCAN+rVV10": 0.74, "PBEsol": 0.91, "rev-vdW-DF2": 0.79, "HSE06+D3(BJ)": 0.57}, {"member": "Pd", "note": "Its own record lists doubts.", "r²SCAN+rVV10": 0.16, "PBEsol": 0.14, "rev-vdW-DF2": 0.08, "HSE06+D3(BJ)": 0.02}, {"member": "Pt", "note": "Its own record lists doubts.", "r²SCAN+rVV10": 0.91, "PBEsol": 0.85, "rev-vdW-DF2": 0.81, "HSE06+D3(BJ)": 0.67}, {"member": "Re", "note": "Its flat form's atoms differ in height by 1.1 Å, so that form isn't a level layer. Its own record lists doubts.", "r²SCAN+rVV10": 1.65, "PBEsol": 2.41, "rev-vdW-DF2": 2.17, "HSE06+D3(BJ)": 1.26}, {"member": "Rh", "note": "In PBEsol its lone adatom is another, from a wider search. Its own record lists doubts.", "r²SCAN+rVV10": 0.91, "PBEsol": 0.99, "rev-vdW-DF2": 0.99, "HSE06+D3(BJ)": 0.63}, {"member": "Ru", "note": "Its own record lists doubts.", "r²SCAN+rVV10": 1.3, "PBEsol": 2.07, "rev-vdW-DF2": 1.9, "HSE06+D3(BJ)": 1.04}, {"member": "Sb", "note": "Its flat form's atoms differ in height by 1.0 Å, so that form isn't a level layer.", "r²SCAN+rVV10": 1.26, "PBEsol": 1.37, "rev-vdW-DF2": 1.32, "HSE06+D3(BJ)": 1.2}, {"member": "Sn", "note": "Its own record lists doubts.", "r²SCAN+rVV10": 0.7, "PBEsol": 0.93, "rev-vdW-DF2": 0.83, "HSE06+D3(BJ)": 0.74}, {"member": "Ta", "note": "A reacted structure lies 2.3 eV lower in r²SCAN+rVV10. Its own record lists doubts.", "r²SCAN+rVV10": 1.67, "PBEsol": 2.14, "rev-vdW-DF2": 1.9, "HSE06+D3(BJ)": 1.45}, {"member": "Ti", "note": "The lone adatom has released an H₂ molecule. So a binding against lone adatoms counts that gain for every one of them, and doesn't say how atoms bind when they meet on the intact surface. The surface reacts, and a lower structure may well have been missed.", "r²SCAN+rVV10": -1.44, "PBEsol": -1.54, "rev-vdW-DF2": -1.71, "HSE06+D3(BJ)": -1.22}, {"member": "W", "note": "Its flat form's atoms differ in height by 1.2 Å, so that form isn't a level layer. A reacted structure lies 1.5 eV lower in r²SCAN+rVV10. Its own record lists doubts.", "r²SCAN+rVV10": 1.85, "PBEsol": 2.36, "rev-vdW-DF2": 2.1, "HSE06+D3(BJ)": 1.63}, {"member": "Zn", "note": "Its own record lists doubts.", "r²SCAN+rVV10": 0.01, "PBEsol": 0.04, "HSE06+D3(BJ)": 0.02}], "agreement": {"margin": 0.04, "all methods": {"on_each_member's_sign": {"agree": 19, "disagree": 0, "too_close_to_tell": 3}, "on_each_pair's_order": {"agree": 196, "disagree": 19, "too_close_to_tell": 16}}, "PBEsol against r²SCAN+rVV10": {"on_each_member's_sign": {"agree": 20, "disagree": 0, "too_close_to_tell": 2}, "on_each_pair's_order": {"agree": 205, "disagree": 11, "too_close_to_tell": 15}, "mean_difference": 0.254, "mean_absolute_difference_as_percent_of_the_mean_size": 28.1, "mean_absolute_difference_in_changes_between_members_as_percent_of_their_mean_size": 42.1}, "HSE06+D3(BJ) against r²SCAN+rVV10": {"on_each_member's_sign": {"agree": 19, "disagree": 0, "too_close_to_tell": 3}, "on_each_pair's_order": {"agree": 208, "disagree": 7, "too_close_to_tell": 16}, "mean_difference": -0.107, "mean_absolute_difference_as_percent_of_the_mean_size": 13.8, "mean_absolute_difference_in_changes_between_members_as_percent_of_their_mean_size": 19.6}, "rev-vdW-DF2 against r²SCAN+rVV10": {"on_each_member's_sign": {"agree": 20, "disagree": 0, "too_close_to_tell": 1}, "on_each_pair's_order": {"agree": 189, "disagree": 10, "too_close_to_tell": 11}, "mean_difference": 0.155, "mean_absolute_difference_as_percent_of_the_mean_size": 20.3, "mean_absolute_difference_in_changes_between_members_as_percent_of_their_mean_size": 37.2}}}, {"quantity": "energy per atom over the bulk metal, in eV", "methods_and_checks": ["Slab DFT in our DFT code, on the lowest flat and heaped clusters that a search with learned potentials and DFT found. Each semilocal method relaxed those, and any hybrid's or VASP's values are single points. A positive binding is a gain. One that breaks or much stretches a bond of the slab counts as reacted, and is used only where no other was found, or where most clusters react. A cluster is heaped if an atom sits on top of others, or stands over 1.2 Å above one and clearly further from the slab, so an upright one counts. Any other is called flat, and can be tilted, puckered or even three-dimensional. Either may be a saddle. This method missed our own marks against measurements. In r²SCAN+rVV10, dimers' binding on metals had a median error of 47% (0.09 eV; always guessing the measured median gives 34%), too strong in 6 of 14, with the right sign in 10 of 11 changes over 0.1 eV. Lone atoms' binding, nearly all on metals, had a median error of 26% (0.53 eV; always guessing the measured median gives 15%), too strong in 21 of 26, with the right sign in 48 of 62 changes over 0.1 eV. Whether the flat cluster of six is the lower gave the observed wetting in 50 of 59 pairs, and wrongly said 'wets' in 9 and 'does not wet' in 0, while guessing that metals alone are wetted gets 50. No nitride, silica or passivated face was among these. The search can miss a form's lowest cluster, and the slab, its mesh or a sheet's cell can be too small. A search of twice the effort from another seed, on 25 random pairs whose surface mostly stays intact, ended over 0.1 eV lower for 8 of 129 structures and as much higher for 1 (by at most 1.2 eV, or 11% of that one's binding against free atoms). It found 6 forms that the first hadn't, and missed 3. With a denser mesh (and a metal one layer thicker) or a wider sheet, the binding per atom of 12 clusters of four against free atoms moved by at most 0.09 eV (2%). Heaped less flat moved by at most 0.11 eV (10% of its mean size), but for one case whose new search missed the lowest heap, by 2.0 eV."], "members": [{"member": "Ag", "r²SCAN+rVV10": 1.74, "PBEsol": 1.68, "rev-vdW-DF2": 1.44}, {"member": "Al", "note": "In PBEsol its lone adatom is another, from a wider search. Its own record lists doubts.", "r²SCAN+rVV10": 2.12, "PBEsol": 2.17, "rev-vdW-DF2": 1.89}, {"member": "Au", "r²SCAN+rVV10": 1.73, "PBEsol": 1.67, "rev-vdW-DF2": 1.45}, {"member": "Cu", "note": "In PBEsol its lone adatom is another, from a wider search. Its own record lists doubts.", "r²SCAN+rVV10": 2.19, "PBEsol": 2.14, "rev-vdW-DF2": 1.82}, {"member": "Ir", "note": "Its own record lists doubts.", "r²SCAN+rVV10": 4.54, "PBEsol": 4.81, "rev-vdW-DF2": 4.42}, {"member": "Mg", "note": "Its flat form's atoms differ in height by 0.8 Å, so that form isn't a level layer. Its own record lists doubts.", "r²SCAN+rVV10": 1.32, "PBEsol": 1.27, "rev-vdW-DF2": 1.01}, {"member": "Mo", "note": "Its flat form's atoms differ in height by 1.1 Å, so that form isn't a level layer. Its own record lists doubts.", "r²SCAN+rVV10": 4.0, "PBEsol": 4.2, "rev-vdW-DF2": 3.91}, {"member": "Nb", "note": "A reacted structure lies 1.7 eV lower in r²SCAN+rVV10. Its own record lists doubts.", "r²SCAN+rVV10": 3.95, "PBEsol": 4.12, "rev-vdW-DF2": 3.89}, {"member": "Ni", "note": "In PBEsol and rev-vdW-DF2 a structure is from another search. Its own record lists doubts.", "r²SCAN+rVV10": 2.79, "PBEsol": 3.05, "rev-vdW-DF2": 2.78}, {"member": "Pd", "note": "Its own record lists doubts.", "r²SCAN+rVV10": 2.9, "PBEsol": 2.97, "rev-vdW-DF2": 2.73}, {"member": "Pt", "note": "Its own record lists doubts.", "r²SCAN+rVV10": 3.22, "PBEsol": 3.36, "rev-vdW-DF2": 3.05}, {"member": "Re", "note": "Its flat form's atoms differ in height by 1.1 Å, so that form isn't a level layer. Its own record lists doubts.", "r²SCAN+rVV10": 5.53, "PBEsol": 5.71, "rev-vdW-DF2": 5.31}, {"member": "Rh", "note": "In PBEsol its lone adatom is another, from a wider search. Its own record lists doubts.", "r²SCAN+rVV10": 3.77, "PBEsol": 4.09, "rev-vdW-DF2": 3.75}, {"member": "Ru", "note": "Its own record lists doubts.", "r²SCAN+rVV10": 4.37, "PBEsol": 4.77, "rev-vdW-DF2": 4.43}, {"member": "Ta", "note": "A reacted structure lies 2.3 eV lower in r²SCAN+rVV10. Its own record lists doubts.", "r²SCAN+rVV10": 5.13, "PBEsol": 5.16, "rev-vdW-DF2": 4.89}, {"member": "Ti", "note": "The surface reacts, and a lower structure may well have been missed.", "r²SCAN+rVV10": 0.11, "PBEsol": 0.69, "rev-vdW-DF2": 0.41}, {"member": "W", "note": "Its flat form's atoms differ in height by 1.2 Å, so that form isn't a level layer. A reacted structure lies 1.5 eV lower in r²SCAN+rVV10. Its own record lists doubts.", "r²SCAN+rVV10": 5.59, "PBEsol": 5.67, "rev-vdW-DF2": 5.37}, {"member": "Zn", "note": "Its own record lists doubts.", "r²SCAN+rVV10": 1.4, "PBEsol": 1.4}], "agreement": {"margin": 0.04, "all methods": {"on_each_member's_sign": {"agree": 18, "disagree": 0}, "on_each_pair's_order": {"agree": 146, "disagree": 2, "too_close_to_tell": 5}}, "PBEsol against r²SCAN+rVV10": {"on_each_member's_sign": {"agree": 18, "disagree": 0}, "on_each_pair's_order": {"agree": 147, "disagree": 1, "too_close_to_tell": 5}, "mean_difference": 0.141, "mean_absolute_difference_as_percent_of_the_mean_size": 5.3, "mean_absolute_difference_in_changes_between_members_as_percent_of_their_mean_size": 10.8}, "rev-vdW-DF2 against r²SCAN+rVV10": {"on_each_member's_sign": {"agree": 17, "disagree": 0}, "on_each_pair's_order": {"agree": 131, "disagree": 2, "too_close_to_tell": 3}, "mean_difference": -0.144, "mean_absolute_difference_as_percent_of_the_mean_size": 5.8, "mean_absolute_difference_in_changes_between_members_as_percent_of_their_mean_size": 9.9}}}, {"quantity": "heaped less flat, for the whole cluster (positive if flat is lower), in eV", "methods_and_checks": ["Slab DFT in our DFT code, on the lowest flat and heaped clusters that a search with learned potentials and DFT found. Each semilocal method relaxed those, and any hybrid's or VASP's values are single points. A positive binding is a gain. One that breaks or much stretches a bond of the slab counts as reacted, and is used only where no other was found, or where most clusters react. A cluster is heaped if an atom sits on top of others, or stands over 1.2 Å above one and clearly further from the slab, so an upright one counts. Any other is called flat, and can be tilted, puckered or even three-dimensional. Either may be a saddle. This method missed our own marks against measurements. In r²SCAN+rVV10, dimers' binding on metals had a median error of 47% (0.09 eV; always guessing the measured median gives 34%), too strong in 6 of 14, with the right sign in 10 of 11 changes over 0.1 eV. Lone atoms' binding, nearly all on metals, had a median error of 26% (0.53 eV; always guessing the measured median gives 15%), too strong in 21 of 26, with the right sign in 48 of 62 changes over 0.1 eV. Whether the flat cluster of six is the lower gave the observed wetting in 50 of 59 pairs, and wrongly said 'wets' in 9 and 'does not wet' in 0, while guessing that metals alone are wetted gets 50. No nitride, silica or passivated face was among these. The search can miss a form's lowest cluster, and the slab, its mesh or a sheet's cell can be too small. A search of twice the effort from another seed, on 25 random pairs whose surface mostly stays intact, ended over 0.1 eV lower for 8 of 129 structures and as much higher for 1 (by at most 1.2 eV, or 11% of that one's binding against free atoms). It found 6 forms that the first hadn't, and missed 3. With a denser mesh (and a metal one layer thicker) or a wider sheet, the binding per atom of 12 clusters of four against free atoms moved by at most 0.09 eV (2%). Heaped less flat moved by at most 0.11 eV (10% of its mean size), but for one case whose new search missed the lowest heap, by 2.0 eV."], "members": [{"member": "Al", "note": "In PBEsol its lone adatom is another, from a wider search. Its own record lists doubts.", "r²SCAN+rVV10": -0.06, "PBEsol": 0.09, "rev-vdW-DF2": 0.01, "HSE06+D3(BJ)": 0.0}, {"member": "Cu", "note": "In PBEsol its lone adatom is another, from a wider search. Its own record lists doubts.", "r²SCAN+rVV10": -0.93, "HSE06+D3(BJ)": -0.9}, {"member": "Mg", "note": "Its flat form's atoms differ in height by 0.8 Å, so that form isn't a level layer. Its own record lists doubts.", "r²SCAN+rVV10": -0.02, "PBEsol": 0.07, "rev-vdW-DF2": 0.05, "HSE06+D3(BJ)": 0.02}, {"member": "Mo", "note": "Its flat form's atoms differ in height by 1.1 Å, so that form isn't a level layer. Its own record lists doubts.", "r²SCAN+rVV10": -0.26, "PBEsol": -0.25, "rev-vdW-DF2": -0.2, "HSE06+D3(BJ)": -0.24}, {"member": "Nb", "note": "A reacted structure lies 1.7 eV lower in r²SCAN+rVV10. Its own record lists doubts.", "r²SCAN+rVV10": 0.41, "PBEsol": 0.5, "rev-vdW-DF2": 0.54, "HSE06+D3(BJ)": 0.39}, {"member": "Ni", "note": "In PBEsol and rev-vdW-DF2 a structure is from another search. Its own record lists doubts.", "r²SCAN+rVV10": -0.47, "PBEsol": -0.45, "rev-vdW-DF2": -0.41, "HSE06+D3(BJ)": -0.19}, {"member": "Pd", "note": "Its own record lists doubts.", "r²SCAN+rVV10": 0.19, "PBEsol": 0.24, "rev-vdW-DF2": 0.18, "HSE06+D3(BJ)": 0.08}, {"member": "Pt", "note": "Its own record lists doubts.", "r²SCAN+rVV10": -0.78, "PBEsol": -0.75, "rev-vdW-DF2": -0.89, "HSE06+D3(BJ)": -0.55}, {"member": "Re", "note": "Its flat form's atoms differ in height by 1.1 Å, so that form isn't a level layer. Its own record lists doubts.", "r²SCAN+rVV10": -0.17, "PBEsol": 0.01, "rev-vdW-DF2": -0.13, "HSE06+D3(BJ)": -0.17}, {"member": "Rh", "note": "In PBEsol its lone adatom is another, from a wider search. Its own record lists doubts.", "r²SCAN+rVV10": -0.15, "PBEsol": -0.17, "rev-vdW-DF2": -0.28, "HSE06+D3(BJ)": -0.11}, {"member": "Ru", "note": "Its own record lists doubts.", "r²SCAN+rVV10": -0.33, "PBEsol": -0.33, "rev-vdW-DF2": -0.38, "HSE06+D3(BJ)": -0.3}, {"member": "Ta", "note": "A reacted structure lies 2.3 eV lower in r²SCAN+rVV10. Its own record lists doubts.", "r²SCAN+rVV10": 0.13, "rev-vdW-DF2": 0.36, "HSE06+D3(BJ)": 0.11}, {"member": "W", "note": "Its flat form's atoms differ in height by 1.2 Å, so that form isn't a level layer. A reacted structure lies 1.5 eV lower in r²SCAN+rVV10. Its own record lists doubts.", "r²SCAN+rVV10": -0.16, "PBEsol": -0.07, "rev-vdW-DF2": -0.01, "HSE06+D3(BJ)": -0.14}], "agreement": {"margin": 0.05, "all methods": {"on_each_member's_sign": {"agree": 9, "disagree": 1, "too_close_to_tell": 3}, "on_each_pair's_order": {"agree": 67, "disagree": 5, "too_close_to_tell": 6}}, "HSE06+D3(BJ) against r²SCAN+rVV10": {"on_each_member's_sign": {"agree": 11, "disagree": 0, "too_close_to_tell": 2}, "on_each_pair's_order": {"agree": 69, "disagree": 1, "too_close_to_tell": 8}, "mean_difference": 0.0462, "mean_absolute_difference_as_percent_of_the_mean_size": 22.2, "mean_absolute_difference_in_changes_between_members_as_percent_of_their_mean_size": 24.5}, "rev-vdW-DF2 against r²SCAN+rVV10": {"on_each_member's_sign": {"agree": 9, "disagree": 0, "too_close_to_tell": 3}, "on_each_pair's_order": {"agree": 58, "disagree": 2, "too_close_to_tell": 6}, "mean_difference": 0.0425, "mean_absolute_difference_as_percent_of_the_mean_size": 35.5, "mean_absolute_difference_in_changes_between_members_as_percent_of_their_mean_size": 33.8}, "PBEsol against r²SCAN+rVV10": {"on_each_member's_sign": {"agree": 8, "disagree": 1, "too_close_to_tell": 2}, "on_each_pair's_order": {"agree": 51, "disagree": 0, "too_close_to_tell": 4}, "mean_difference": 0.0627, "mean_absolute_difference_as_percent_of_the_mean_size": 24.3, "mean_absolute_difference_in_changes_between_members_as_percent_of_their_mean_size": 20.5}}}]}